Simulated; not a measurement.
{"series": "Adsorption of Hf(OMe)4 on bare oxides", "what_changes": "the oxide", "about": "These values are gathered from the members' own records, and the series may have further members that aren't given here. A pair of members is compared in the methods that have both. The methods disagree on it if two put it in opposite orders, each by more than any stated margin, and it's otherwise too close to tell if one is within that margin. Signs are counted likewise. A percentage is null where the mean size is within the margin. Agreement between methods doesn't show that they're right.", "quantities": [{"quantity": "adsorption energy, in eV", "methods_and_checks": ["Plane-wave PAW DFT, with one adsorbate in a periodic slab's cell. A learned potential proposed the poses, r²SCAN+rVV10 relaxed the best, and the other functionals took its lowest structure, which they relaxed again on metals and left as it was elsewhere, so another form may be lower in them. Each value is for the lowest structure found in which the adsorbate stays whole, counted from the clean slab and the free adsorbate, and is negative for binding. A member that reacted in every start, or in effect in its lowest structure, is missing. Reactions weren't searched for and no barrier was calculated, so a member with no remark on a lower product may be only metastable too. Members can also differ in their cell, as each one's coverage shows, and unlike surfaces in their slab's thickness and in how fully they're ended."], "members": [{"member": "bare Cu₂O(111)", "note": "0.8 per nm²; Hf bonded to the surface's O at 2.10 Å; counted from another form of the clean slab, 0.12 eV below its first in r²SCAN+rVV10; counted from the monomer, though its vapour can be largely dimers; its class is unchecked against measurements", "r²SCAN+rVV10": -3.43, "rev-vdW-DF2": -2.91, "RPBE-D3": -3.0, "HSE06-D3": -3.67, "ωB97M-V": -3.82}, {"member": "bare α-MoO₃(010)", "note": "0.8 per nm²; Hf bonded to the surface's O at 2.42 Å; counted from the monomer, though its vapour can be largely dimers; its class is unchecked against measurements", "r²SCAN+rVV10": -0.58, "rev-vdW-DF2": -0.33, "RPBE-D3": -0.33, "HSE06-D3": -0.43, "ωB97M-V": -0.46}, {"member": "bare monoclinic WO₃(001)", "note": "0.9 per nm²; O bonded to the surface's W at 2.11 Å, with 1 Hf–O bond much stretched; counted from the monomer, though its vapour can be largely dimers; its class is unchecked against measurements; its own record has a doubt", "r²SCAN+rVV10": -2.67, "rev-vdW-DF2": -2.0, "RPBE-D3": -0.89, "HSE06-D3": -1.76, "ωB97M-V": -2.63}], "agreement": {"margin": 0.05, "all methods": {"on_each_member's_sign": {"agree": 3, "disagree": 0}, "on_each_pair's_order": {"agree": 3, "disagree": 0}}, "rev-vdW-DF2 against r²SCAN+rVV10": {"on_each_member's_sign": {"agree": 3, "disagree": 0}, "on_each_pair's_order": {"agree": 3, "disagree": 0}, "mean_difference": 0.48, "mean_absolute_difference_as_percent_of_the_mean_size": 21.6, "mean_absolute_difference_in_changes_between_members_as_percent_of_their_mean_size": 14.7}, "RPBE-D3 against r²SCAN+rVV10": {"on_each_member's_sign": {"agree": 3, "disagree": 0}, "on_each_pair's_order": {"agree": 3, "disagree": 0}, "mean_difference": 0.82, "mean_absolute_difference_as_percent_of_the_mean_size": 36.8, "mean_absolute_difference_in_changes_between_members_as_percent_of_their_mean_size": 53.7}, "HSE06-D3 against r²SCAN+rVV10": {"on_each_member's_sign": {"agree": 3, "disagree": 0}, "on_each_pair's_order": {"agree": 3, "disagree": 0}, "mean_difference": 0.273, "mean_absolute_difference_as_percent_of_the_mean_size": 19.5, "mean_absolute_difference_in_changes_between_members_as_percent_of_their_mean_size": 40.4}, "ωB97M-V against r²SCAN+rVV10": {"on_each_member's_sign": {"agree": 3, "disagree": 0}, "on_each_pair's_order": {"agree": 3, "disagree": 0}, "mean_difference": -0.0767, "mean_absolute_difference_as_percent_of_the_mean_size": 8.2, "mean_absolute_difference_in_changes_between_members_as_percent_of_their_mean_size": 17.9}}}]}